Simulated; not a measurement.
{"formula": "Ba3RhGa3", "space_group": "C2/m", "property": "plasma frequency and Fermi velocity", "method": {"name": "r²SCAN", "program": "The DFT code and BoltzTraP2 26.3.1", "known_error": "In our tests on 28 metals, its plasma frequencies missed the measured ones by 13% in the median and were mostly too high, most of all in the magnets Fe and FeSn, at 1.7 and 2.6 times the measured."}, "notes": ["BoltzTraP2 interpolated the bands from 1047 irreducible k-points. The sums over the Fermi surface are at 300 K, without spin–orbit coupling. The plasma frequency is Drude's, unscreened. All electrons are taken to have one mean free path λ, which isn't calculated. Correlations that make electrons heavier are left out."], "values": {"plasma_frequency_eV": 2.53, "rms_fermi_velocity_1e5_m_per_s": 3.43, "resistivity_times_mean_free_path_1e-16_ohm_m2": 28.1, "lowest_plasma_frequency_eV": 1.33, "highest_plasma_frequency_eV": 3.72, "resistivity_times_mean_free_path_along_best_axis_1e-16_ohm_m2": 13.4, "resistivity_times_mean_free_path_along_worst_axis_1e-16_ohm_m2": 89.8}, "structure": {"cell": {"a": 13.128, "b": 4.338, "c": 16.07, "beta": 110.34}, "sites": [["Ba", "4i", 0.0176, 0, 0.3914], ["Ba", "4i", 0.1097, 0, 0.9189], ["Ba", "4i", 0.2448, 0, 0.2412], ["Rh", "4i", 0.2797, 0, 0.6127], ["Ga", "4i", 0.3006, 0, 0.4623], ["Ga", "4i", 0.4076, 0, 0.9214], ["Ga", "4i", 0.4487, 0, 0.7578]], "relaxed_in": "r²SCAN", "starting_structure": "a guess, made by putting other elements into a known structure and scaling its cell"}, "ground_state": {"method": "r²SCAN", "program": "dft", "energy_above_hull_meV_per_atom": 85, "magnetic_order": "none"}, "notes_on_the_results": {"notes": ["The plasma frequency is 3.72 eV along b, 1.91 normal to the ab plane and 1.33 along a, with a root mean square of 2.53. On their own k-mesh, these sums have 0.64 states per eV and atom at the Fermi level.", "The resistivity times λ is 13.4 × 10⁻¹⁶ Ω m² along b, 47.9 normal to the ab plane and 89.8 along a, with a harmonic mean of 28.1."]}, "run_times": {"this_property": ["r²SCAN single point with band energies, 7 runs (14 atoms, 120 k-points): from 18 s (bands at 64 k-points) to 72 s (bands at 1,047 k-points) on 16 vCPUs (AMD EPYC), summing to 4.7 min.", "BoltzTraP2, band interpolation and Boltzmann transport, 4 runs (14 atoms, 10 bands): from 2 s (64 irreducible k-points) to 5 s (1,047 irreducible k-points) on 4 vCPUs (Intel Xeon), summing to 12 s.", "Together these used 77 vCPU-minutes."]}}